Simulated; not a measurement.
{"series": "Clusters of 5 atoms on a free monolayer of MoS₂, with one top S in 16 missing", "what_changes": "the metal", "about": "These values are gathered from the members' own records, and the series may have further members that aren't given here. A pair of members is compared in the methods that have both. The methods disagree on it if two put it in opposite orders, each by more than any stated margin, and it's otherwise too close to tell if one is within that margin. Signs are counted likewise. A percentage is null where the mean size is within the margin. Agreement between methods doesn't show that they're right.", "quantities": [{"quantity": "heaped less flat, for the whole cluster (positive if flat is lower), in eV", "methods_and_checks": ["Slab DFT in our DFT code, on the lowest flat and heaped clusters that a search with learned potentials and DFT found. Each semilocal method relaxed those, and any hybrid's or VASP's values are single points. A positive binding is a gain. One that breaks or much stretches a bond of the slab counts as reacted, and is used only where no other was found, or where most clusters react. A cluster is heaped if an atom sits on top of others, or stands over 1.2 Å above one and clearly further from the slab, so an upright one counts. Any other is called flat, and can be tilted, puckered or even three-dimensional. Either may be a saddle. This method missed our own marks against measurements. In r²SCAN+rVV10, dimers' binding on metals had a median error of 47% (0.09 eV; always guessing the measured median gives 34%), too strong in 6 of 14, with the right sign in 10 of 11 changes over 0.1 eV. Lone atoms' binding, nearly all on metals, had a median error of 26% (0.53 eV; always guessing the measured median gives 15%), too strong in 21 of 26, with the right sign in 48 of 62 changes over 0.1 eV. Whether the flat cluster of six is the lower gave the observed wetting in 50 of 59 pairs, and wrongly said 'wets' in 9 and 'does not wet' in 0, while guessing that metals alone are wetted gets 50. No nitride, silica or passivated face was among these. The search can miss a form's lowest cluster, and the slab, its mesh or a sheet's cell can be too small. A search of twice the effort from another seed, on 25 random pairs whose surface mostly stays intact, ended over 0.1 eV lower for 8 of 129 structures and as much higher for 1 (by at most 1.2 eV, or 11% of that one's binding against free atoms). It found 6 forms that the first hadn't, and missed 3. With a denser mesh (and a metal one layer thicker) or a wider sheet, the binding per atom of 12 clusters of four against free atoms moved by at most 0.09 eV (2%). Heaped less flat moved by at most 0.11 eV (10% of its mean size), but for one case whose new search missed the lowest heap, by 2.0 eV."], "members": [{"member": "Ag", "note": "Its flat form's atoms differ in height by 1.9 Å, so that form isn't a level layer. Its own record lists doubts.", "r²SCAN+rVV10": -0.48, "PBEsol": -0.55, "rev-vdW-DF2": -0.51}, {"member": "Al", "note": "Its flat form's atoms differ in height by 1.9 Å, so that form isn't a level layer. Its own record lists doubts.", "r²SCAN+rVV10": -0.16, "PBEsol": -0.08, "rev-vdW-DF2": 0.04}, {"member": "Cu", "note": "Its flat form's atoms differ in height by 1.6 Å, so that form isn't a level layer. Its own record lists doubts.", "r²SCAN+rVV10": -0.83, "PBEsol": -0.83, "rev-vdW-DF2": -0.64}, {"member": "Fe", "note": "Its flat form's atoms differ in height by 1.3 Å, so that form isn't a level layer. Its own record lists doubts.", "r²SCAN+rVV10": -1.37, "PBEsol": -1.13, "rev-vdW-DF2": -1.18}, {"member": "In", "note": "Its flat form's atoms differ in height by 2.0 Å, so that form isn't a level layer. Its own record lists doubts.", "r²SCAN+rVV10": 0.11, "PBEsol": -0.01, "rev-vdW-DF2": 0.04}, {"member": "Ir", "note": "Its own record lists doubts.", "r²SCAN+rVV10": -1.87, "PBEsol": -1.2, "rev-vdW-DF2": -1.84}, {"member": "Mn", "note": "Its flat form's atoms differ in height by 1.7 Å, so that form isn't a level layer. A reacted structure lies 1.2 eV lower in r²SCAN+rVV10. Its own record lists doubts.", "r²SCAN+rVV10": 0.04, "PBEsol": -1.32, "rev-vdW-DF2": -1.03}, {"member": "Mo", "note": "Its flat form's atoms differ in height by 1.7 Å, so that form isn't a level layer. Its own record lists doubts.", "r²SCAN+rVV10": -1.56, "PBEsol": -1.81, "rev-vdW-DF2": -1.6}, {"member": "Nb", "note": "Its flat form's atoms differ in height by 1.2 Å, so that form isn't a level layer. A reacted structure lies 2.2 eV lower in r²SCAN+rVV10. Its own record lists doubts.", "r²SCAN+rVV10": -0.59, "PBEsol": -0.44, "rev-vdW-DF2": -0.8}, {"member": "Ni", "note": "A reacted structure lies 0.7 eV lower in r²SCAN+rVV10. Its own record lists doubts.", "r²SCAN+rVV10": -0.09, "PBEsol": 0.72, "rev-vdW-DF2": 0.18}, {"member": "Pd", "note": "Its flat form's atoms differ in height by 1.7 Å, so that form isn't a level layer. Its own record lists doubts.", "r²SCAN+rVV10": -0.01, "PBEsol": 0.22, "rev-vdW-DF2": -0.11}, {"member": "Pt", "note": "Its flat form's atoms differ in height by 1.7 Å, so that form isn't a level layer. Its own record lists doubts.", "r²SCAN+rVV10": -1.53, "PBEsol": -1.25, "rev-vdW-DF2": -1.42}, {"member": "Re", "note": "Its flat form's atoms differ in height by 1.7 Å, so that form isn't a level layer. A reacted structure lies 1.6 eV lower in r²SCAN+rVV10. Its own record lists doubts.", "r²SCAN+rVV10": -1.98, "PBEsol": -2.21, "rev-vdW-DF2": -2.04}, {"member": "Rh", "note": "Its own record lists doubts.", "r²SCAN+rVV10": -0.14, "PBEsol": 0.16, "rev-vdW-DF2": -0.14}, {"member": "Ru", "note": "Its own record lists doubts.", "r²SCAN+rVV10": -1.31, "PBEsol": -1.14, "rev-vdW-DF2": -1.68}, {"member": "Sn", "note": "Its flat form's atoms differ in height by 2.1 Å, so that form isn't a level layer. Its own record lists doubts.", "r²SCAN+rVV10": -0.72, "PBEsol": -0.64, "rev-vdW-DF2": -0.59}, {"member": "Ta", "note": "Its flat form's atoms differ in height by 1.2 Å, so that form isn't a level layer. A reacted structure lies 3.1 eV lower in r²SCAN+rVV10. Its own record lists doubts.", "r²SCAN+rVV10": -0.76, "PBEsol": -0.63, "rev-vdW-DF2": -1.11}, {"member": "Ti", "note": "Its flat form's atoms differ in height by 1.3 Å, so that form isn't a level layer. A reacted structure lies 4.5 eV lower in r²SCAN+rVV10. Its own record lists doubts.", "r²SCAN+rVV10": 0.58, "PBEsol": 1.05, "rev-vdW-DF2": 0.86}, {"member": "W", "note": "Its flat form's atoms differ in height by 1.9 Å, so that form isn't a level layer. A reacted structure lies 1.6 eV lower in r²SCAN+rVV10. Its own record lists doubts.", "r²SCAN+rVV10": -2.51, "PBEsol": -2.49, "rev-vdW-DF2": -2.46}, {"member": "Zn", "note": "Its flat form's atoms differ in height by 1.9 Å, so that form isn't a level layer. Its own record lists doubts.", "r²SCAN+rVV10": -0.61, "PBEsol": -0.47}], "agreement": {"margin": 0.05, "all methods": {"on_each_member's_sign": {"agree": 14, "disagree": 3, "too_close_to_tell": 3}, "on_each_pair's_order": {"agree": 153, "disagree": 28, "too_close_to_tell": 9}}, "PBEsol against r²SCAN+rVV10": {"on_each_member's_sign": {"agree": 15, "disagree": 2, "too_close_to_tell": 3}, "on_each_pair's_order": {"agree": 162, "disagree": 20, "too_close_to_tell": 8}, "mean_difference": 0.087, "mean_absolute_difference_as_percent_of_the_mean_size": 33.6, "mean_absolute_difference_in_changes_between_members_as_percent_of_their_mean_size": 44.9}, "rev-vdW-DF2 against r²SCAN+rVV10": {"on_each_member's_sign": {"agree": 14, "disagree": 1, "too_close_to_tell": 4}, "on_each_pair's_order": {"agree": 147, "disagree": 16, "too_close_to_tell": 8}, "mean_difference": -0.0447, "mean_absolute_difference_as_percent_of_the_mean_size": 22.5, "mean_absolute_difference_in_changes_between_members_as_percent_of_their_mean_size": 31.7}}}, {"quantity": "binding per atom, against lone adatoms, in eV", "methods_and_checks": ["Slab DFT in our DFT code, on the lowest flat and heaped clusters that a search with learned potentials and DFT found. Each semilocal method relaxed those, and any hybrid's or VASP's values are single points. A positive binding is a gain. One that breaks or much stretches a bond of the slab counts as reacted, and is used only where no other was found, or where most clusters react. A cluster is heaped if an atom sits on top of others, or stands over 1.2 Å above one and clearly further from the slab, so an upright one counts. Any other is called flat, and can be tilted, puckered or even three-dimensional. Either may be a saddle. This method missed our own marks against measurements. In r²SCAN+rVV10, dimers' binding on metals had a median error of 47% (0.09 eV; always guessing the measured median gives 34%), too strong in 6 of 14, with the right sign in 10 of 11 changes over 0.1 eV. Lone atoms' binding, nearly all on metals, had a median error of 26% (0.53 eV; always guessing the measured median gives 15%), too strong in 21 of 26, with the right sign in 48 of 62 changes over 0.1 eV. Whether the flat cluster of six is the lower gave the observed wetting in 50 of 59 pairs, and wrongly said 'wets' in 9 and 'does not wet' in 0, while guessing that metals alone are wetted gets 50. No nitride, silica or passivated face was among these. The search can miss a form's lowest cluster, and the slab, its mesh or a sheet's cell can be too small. A search of twice the effort from another seed, on 25 random pairs whose surface mostly stays intact, ended over 0.1 eV lower for 8 of 129 structures and as much higher for 1 (by at most 1.2 eV, or 11% of that one's binding against free atoms). It found 6 forms that the first hadn't, and missed 3. With a denser mesh (and a metal one layer thicker) or a wider sheet, the binding per atom of 12 clusters of four against free atoms moved by at most 0.09 eV (2%). Heaped less flat moved by at most 0.11 eV (10% of its mean size), but for one case whose new search missed the lowest heap, by 2.0 eV."], "members": [{"member": "Ag", "note": "The lone adatom sits in the cell's one vacancy, so a binding against lone adatoms or smaller clusters sets one cluster on one vacancy against parts that each have their own. It's far weaker than the binding of an atom that arrives over the perfect sheet, and a negative value doesn't mean that the atoms repel. Its flat form's atoms differ in height by 1.9 Å, so that form isn't a level layer. Its own record lists doubts.", "r²SCAN+rVV10": -0.54, "PBEsol": -0.49, "rev-vdW-DF2": -0.44}, {"member": "Al", "note": "The lone adatom sits in the cell's one vacancy, so a binding against lone adatoms or smaller clusters sets one cluster on one vacancy against parts that each have their own. It's far weaker than the binding of an atom that arrives over the perfect sheet, and a negative value doesn't mean that the atoms repel. Its flat form's atoms differ in height by 1.9 Å, so that form isn't a level layer. Its own record lists doubts.", "r²SCAN+rVV10": -0.12, "PBEsol": 0.04, "rev-vdW-DF2": 0.07}, {"member": "Au", "note": "The lone adatom sits in the cell's one vacancy, so a binding against lone adatoms or smaller clusters sets one cluster on one vacancy against parts that each have their own. It's far weaker than the binding of an atom that arrives over the perfect sheet, and a negative value doesn't mean that the atoms repel. Its own record lists doubts.", "r²SCAN+rVV10": -0.45, "PBEsol": -0.42, "rev-vdW-DF2": -0.37}, {"member": "Bi", "note": "The lone adatom sits in the cell's one vacancy, so a binding against lone adatoms or smaller clusters sets one cluster on one vacancy against parts that each have their own. It's far weaker than the binding of an atom that arrives over the perfect sheet, and a negative value doesn't mean that the atoms repel. Its own record lists doubts.", "r²SCAN+rVV10": -0.61, "PBEsol": -0.69, "rev-vdW-DF2": -0.55}, {"member": "Cu", "note": "The lone adatom sits in the cell's one vacancy, so a binding against lone adatoms or smaller clusters sets one cluster on one vacancy against parts that each have their own. It's far weaker than the binding of an atom that arrives over the perfect sheet, and a negative value doesn't mean that the atoms repel. Its flat form's atoms differ in height by 1.6 Å, so that form isn't a level layer. Its own record lists doubts.", "r²SCAN+rVV10": -0.32, "PBEsol": -0.28, "rev-vdW-DF2": -0.33}, {"member": "Fe", "note": "The lone adatom sits in the cell's one vacancy, so a binding against lone adatoms or smaller clusters sets one cluster on one vacancy against parts that each have their own. It's far weaker than the binding of an atom that arrives over the perfect sheet, and a negative value doesn't mean that the atoms repel. Its flat form's atoms differ in height by 1.3 Å, so that form isn't a level layer. Its own record lists doubts.", "r²SCAN+rVV10": -0.32, "PBEsol": -0.02, "rev-vdW-DF2": -0.16}, {"member": "In", "note": "The lone adatom sits in the cell's one vacancy, so a binding against lone adatoms or smaller clusters sets one cluster on one vacancy against parts that each have their own. It's far weaker than the binding of an atom that arrives over the perfect sheet, and a negative value doesn't mean that the atoms repel. Its flat form's atoms differ in height by 2.0 Å, so that form isn't a level layer. Its own record lists doubts.", "r²SCAN+rVV10": -0.36, "PBEsol": -0.23, "rev-vdW-DF2": -0.34}, {"member": "Ir", "note": "The lone adatom sits in the cell's one vacancy, so a binding against lone adatoms or smaller clusters sets one cluster on one vacancy against parts that each have their own. It's far weaker than the binding of an atom that arrives over the perfect sheet, and a negative value doesn't mean that the atoms repel. Its own record lists doubts.", "r²SCAN+rVV10": -0.15, "PBEsol": -0.02, "rev-vdW-DF2": -0.09}, {"member": "Mn", "note": "The lone adatom sits in the cell's one vacancy, so a binding against lone adatoms or smaller clusters sets one cluster on one vacancy against parts that each have their own. It's far weaker than the binding of an atom that arrives over the perfect sheet, and a negative value doesn't mean that the atoms repel. Its flat form's atoms differ in height by 1.7 Å, so that form isn't a level layer. A reacted structure lies 1.2 eV lower in r²SCAN+rVV10. Its own record lists doubts.", "r²SCAN+rVV10": -1.13, "PBEsol": -0.74, "rev-vdW-DF2": -0.85}, {"member": "Mo", "note": "The lone adatom sits in the cell's one vacancy, so a binding against lone adatoms or smaller clusters sets one cluster on one vacancy against parts that each have their own. It's far weaker than the binding of an atom that arrives over the perfect sheet, and a negative value doesn't mean that the atoms repel. Its flat form's atoms differ in height by 1.7 Å, so that form isn't a level layer. Its own record lists doubts.", "r²SCAN+rVV10": 0.09, "PBEsol": 0.53, "rev-vdW-DF2": 0.46}, {"member": "Nb", "note": "The lone adatom sits in the cell's one vacancy, so a binding against lone adatoms or smaller clusters sets one cluster on one vacancy against parts that each have their own. It's far weaker than the binding of an atom that arrives over the perfect sheet, and a negative value doesn't mean that the atoms repel. Its flat form's atoms differ in height by 1.2 Å, so that form isn't a level layer. A reacted structure lies 2.2 eV lower in r²SCAN+rVV10. Its own record lists doubts.", "r²SCAN+rVV10": -0.67, "PBEsol": -0.37, "rev-vdW-DF2": -0.4}, {"member": "Ni", "note": "The lone adatom sits in the cell's one vacancy, so a binding against lone adatoms or smaller clusters sets one cluster on one vacancy against parts that each have their own. It's far weaker than the binding of an atom that arrives over the perfect sheet, and a negative value doesn't mean that the atoms repel. A reacted structure lies 0.7 eV lower in r²SCAN+rVV10. Its own record lists doubts.", "r²SCAN+rVV10": -0.55, "PBEsol": -0.41, "rev-vdW-DF2": -0.61}, {"member": "Pd", "note": "The lone adatom sits in the cell's one vacancy, so a binding against lone adatoms or smaller clusters sets one cluster on one vacancy against parts that each have their own. It's far weaker than the binding of an atom that arrives over the perfect sheet, and a negative value doesn't mean that the atoms repel. Its flat form's atoms differ in height by 1.7 Å, so that form isn't a level layer. Its own record lists doubts.", "r²SCAN+rVV10": -1.25, "PBEsol": -1.16, "rev-vdW-DF2": -1.19}, {"member": "Pt", "note": "The lone adatom sits in the cell's one vacancy, so a binding against lone adatoms or smaller clusters sets one cluster on one vacancy against parts that each have their own. It's far weaker than the binding of an atom that arrives over the perfect sheet, and a negative value doesn't mean that the atoms repel. Its flat form's atoms differ in height by 1.7 Å, so that form isn't a level layer. Its own record lists doubts.", "r²SCAN+rVV10": -1.14, "PBEsol": -1.13, "rev-vdW-DF2": -1.14}, {"member": "Re", "note": "The lone adatom sits in the cell's one vacancy, so a binding against lone adatoms or smaller clusters sets one cluster on one vacancy against parts that each have their own. It's far weaker than the binding of an atom that arrives over the perfect sheet, and a negative value doesn't mean that the atoms repel. Its flat form's atoms differ in height by 1.7 Å, so that form isn't a level layer. A reacted structure lies 1.6 eV lower in r²SCAN+rVV10. Its own record lists doubts.", "r²SCAN+rVV10": 0.42, "PBEsol": 0.96, "rev-vdW-DF2": 0.83}, {"member": "Rh", "note": "The lone adatom sits in the cell's one vacancy, so a binding against lone adatoms or smaller clusters sets one cluster on one vacancy against parts that each have their own. It's far weaker than the binding of an atom that arrives over the perfect sheet, and a negative value doesn't mean that the atoms repel. Its own record lists doubts.", "r²SCAN+rVV10": -0.66, "PBEsol": -0.41, "rev-vdW-DF2": -0.56}, {"member": "Ru", "note": "The lone adatom sits in the cell's one vacancy, so a binding against lone adatoms or smaller clusters sets one cluster on one vacancy against parts that each have their own. It's far weaker than the binding of an atom that arrives over the perfect sheet, and a negative value doesn't mean that the atoms repel. Its own record lists doubts.", "r²SCAN+rVV10": -0.42, "PBEsol": 0.13, "rev-vdW-DF2": 0.02}, {"member": "Sb", "note": "The lone adatom sits in the cell's one vacancy, so a binding against lone adatoms or smaller clusters sets one cluster on one vacancy against parts that each have their own. It's far weaker than the binding of an atom that arrives over the perfect sheet, and a negative value doesn't mean that the atoms repel. Its flat form's atoms differ in height by 1.0 Å, so that form isn't a level layer. Its own record lists doubts.", "r²SCAN+rVV10": -0.6, "PBEsol": -0.71, "rev-vdW-DF2": -0.59}, {"member": "Sn", "note": "The lone adatom sits in the cell's one vacancy, so a binding against lone adatoms or smaller clusters sets one cluster on one vacancy against parts that each have their own. It's far weaker than the binding of an atom that arrives over the perfect sheet, and a negative value doesn't mean that the atoms repel. Its flat form's atoms differ in height by 2.1 Å, so that form isn't a level layer. Its own record lists doubts.", "r²SCAN+rVV10": -0.35, "PBEsol": -0.33, "rev-vdW-DF2": -0.3}, {"member": "Ta", "note": "The lone adatom sits in the cell's one vacancy, so a binding against lone adatoms or smaller clusters sets one cluster on one vacancy against parts that each have their own. It's far weaker than the binding of an atom that arrives over the perfect sheet, and a negative value doesn't mean that the atoms repel. Its flat form's atoms differ in height by 1.2 Å, so that form isn't a level layer. A reacted structure lies 3.1 eV lower in r²SCAN+rVV10. Its own record lists doubts.", "r²SCAN+rVV10": -0.35, "PBEsol": -0.15, "rev-vdW-DF2": -0.15}, {"member": "Ti", "note": "The lone adatom sits in the cell's one vacancy, so a binding against lone adatoms or smaller clusters sets one cluster on one vacancy against parts that each have their own. It's far weaker than the binding of an atom that arrives over the perfect sheet, and a negative value doesn't mean that the atoms repel. Its flat form's atoms differ in height by 1.3 Å, so that form isn't a level layer. A reacted structure lies 4.5 eV lower in r²SCAN+rVV10. Its own record lists doubts.", "r²SCAN+rVV10": -1.31, "PBEsol": -1.13, "rev-vdW-DF2": -1.19}, {"member": "W", "note": "The lone adatom sits in the cell's one vacancy, so a binding against lone adatoms or smaller clusters sets one cluster on one vacancy against parts that each have their own. It's far weaker than the binding of an atom that arrives over the perfect sheet, and a negative value doesn't mean that the atoms repel. Its flat form's atoms differ in height by 1.9 Å, so that form isn't a level layer. A reacted structure lies 1.6 eV lower in r²SCAN+rVV10. Its own record lists doubts.", "r²SCAN+rVV10": 0.78, "PBEsol": 0.97, "rev-vdW-DF2": 0.97}, {"member": "Zn", "note": "The lone adatom sits in the cell's one vacancy, so a binding against lone adatoms or smaller clusters sets one cluster on one vacancy against parts that each have their own. It's far weaker than the binding of an atom that arrives over the perfect sheet, and a negative value doesn't mean that the atoms repel. Its flat form's atoms differ in height by 1.9 Å, so that form isn't a level layer. Its own record lists doubts.", "r²SCAN+rVV10": -0.13, "PBEsol": -0.07, "rev-vdW-DF2": 0.07}], "agreement": {"margin": 0.04, "all methods": {"on_each_member's_sign": {"agree": 18, "disagree": 3, "too_close_to_tell": 2}, "on_each_pair's_order": {"agree": 204, "disagree": 21, "too_close_to_tell": 28}}, "PBEsol against r²SCAN+rVV10": {"on_each_member's_sign": {"agree": 19, "disagree": 1, "too_close_to_tell": 3}, "on_each_pair's_order": {"agree": 208, "disagree": 16, "too_close_to_tell": 29}, "mean_difference": 0.174, "mean_absolute_difference_as_percent_of_the_mean_size": 34.5, "mean_absolute_difference_in_changes_between_members_as_percent_of_their_mean_size": 37.1}, "rev-vdW-DF2 against r²SCAN+rVV10": {"on_each_member's_sign": {"agree": 20, "disagree": 2, "too_close_to_tell": 1}, "on_each_pair's_order": {"agree": 216, "disagree": 11, "too_close_to_tell": 26}, "mean_difference": 0.143, "mean_absolute_difference_as_percent_of_the_mean_size": 27.0, "mean_absolute_difference_in_changes_between_members_as_percent_of_their_mean_size": 28.3}}}, {"quantity": "energy per atom over the bulk metal, in eV", "methods_and_checks": ["Slab DFT in our DFT code, on the lowest flat and heaped clusters that a search with learned potentials and DFT found. Each semilocal method relaxed those, and any hybrid's or VASP's values are single points. A positive binding is a gain. One that breaks or much stretches a bond of the slab counts as reacted, and is used only where no other was found, or where most clusters react. A cluster is heaped if an atom sits on top of others, or stands over 1.2 Å above one and clearly further from the slab, so an upright one counts. Any other is called flat, and can be tilted, puckered or even three-dimensional. Either may be a saddle. This method missed our own marks against measurements. In r²SCAN+rVV10, dimers' binding on metals had a median error of 47% (0.09 eV; always guessing the measured median gives 34%), too strong in 6 of 14, with the right sign in 10 of 11 changes over 0.1 eV. Lone atoms' binding, nearly all on metals, had a median error of 26% (0.53 eV; always guessing the measured median gives 15%), too strong in 21 of 26, with the right sign in 48 of 62 changes over 0.1 eV. Whether the flat cluster of six is the lower gave the observed wetting in 50 of 59 pairs, and wrongly said 'wets' in 9 and 'does not wet' in 0, while guessing that metals alone are wetted gets 50. No nitride, silica or passivated face was among these. The search can miss a form's lowest cluster, and the slab, its mesh or a sheet's cell can be too small. A search of twice the effort from another seed, on 25 random pairs whose surface mostly stays intact, ended over 0.1 eV lower for 8 of 129 structures and as much higher for 1 (by at most 1.2 eV, or 11% of that one's binding against free atoms). It found 6 forms that the first hadn't, and missed 3. With a denser mesh (and a metal one layer thicker) or a wider sheet, the binding per atom of 12 clusters of four against free atoms moved by at most 0.09 eV (2%). Heaped less flat moved by at most 0.11 eV (10% of its mean size), but for one case whose new search missed the lowest heap, by 2.0 eV."], "members": [{"member": "Ag", "note": "Its flat form's atoms differ in height by 1.9 Å, so that form isn't a level layer. Its own record lists doubts.", "r²SCAN+rVV10": 1.05, "PBEsol": 1.01, "rev-vdW-DF2": 0.93}, {"member": "Al", "note": "Its flat form's atoms differ in height by 1.9 Å, so that form isn't a level layer. Its own record lists doubts.", "r²SCAN+rVV10": 0.88, "PBEsol": 0.81, "rev-vdW-DF2": 0.69}, {"member": "Au", "note": "Its own record lists doubts.", "r²SCAN+rVV10": 1.02, "PBEsol": 0.93, "rev-vdW-DF2": 0.85}, {"member": "Cu", "note": "Its flat form's atoms differ in height by 1.6 Å, so that form isn't a level layer. Its own record lists doubts.", "r²SCAN+rVV10": 1.15, "PBEsol": 1.08, "rev-vdW-DF2": 1.04}, {"member": "Fe", "note": "Its flat form's atoms differ in height by 1.3 Å, so that form isn't a level layer. Its own record lists doubts.", "r²SCAN+rVV10": 1.44, "PBEsol": 1.46, "rev-vdW-DF2": 1.44}, {"member": "Ir", "note": "Its own record lists doubts.", "r²SCAN+rVV10": 2.28, "PBEsol": 2.23, "rev-vdW-DF2": 2.16}, {"member": "Mo", "note": "Its flat form's atoms differ in height by 1.7 Å, so that form isn't a level layer. Its own record lists doubts.", "r²SCAN+rVV10": 2.22, "PBEsol": 2.13, "rev-vdW-DF2": 2.07}, {"member": "Nb", "note": "Its flat form's atoms differ in height by 1.2 Å, so that form isn't a level layer. A reacted structure lies 2.2 eV lower in r²SCAN+rVV10. Its own record lists doubts.", "r²SCAN+rVV10": 1.89, "PBEsol": 1.89, "rev-vdW-DF2": 1.84}, {"member": "Ni", "note": "A reacted structure lies 0.7 eV lower in r²SCAN+rVV10. Its own record lists doubts.", "r²SCAN+rVV10": 1.2, "PBEsol": 1.0, "rev-vdW-DF2": 1.08}, {"member": "Pd", "note": "Its flat form's atoms differ in height by 1.7 Å, so that form isn't a level layer. Its own record lists doubts.", "r²SCAN+rVV10": 1.13, "PBEsol": 1.03, "rev-vdW-DF2": 1.02}, {"member": "Pt", "note": "Its flat form's atoms differ in height by 1.7 Å, so that form isn't a level layer. Its own record lists doubts.", "r²SCAN+rVV10": 1.44, "PBEsol": 1.42, "rev-vdW-DF2": 1.34}, {"member": "Re", "note": "Its flat form's atoms differ in height by 1.7 Å, so that form isn't a level layer. A reacted structure lies 1.6 eV lower in r²SCAN+rVV10. Its own record lists doubts.", "r²SCAN+rVV10": 2.82, "PBEsol": 2.7, "rev-vdW-DF2": 2.65}, {"member": "Rh", "note": "Its own record lists doubts.", "r²SCAN+rVV10": 1.72, "PBEsol": 1.65, "rev-vdW-DF2": 1.68}, {"member": "Ru", "note": "Its own record lists doubts.", "r²SCAN+rVV10": 2.23, "PBEsol": 2.21, "rev-vdW-DF2": 2.14}, {"member": "Ta", "note": "Its flat form's atoms differ in height by 1.2 Å, so that form isn't a level layer. A reacted structure lies 3.1 eV lower in r²SCAN+rVV10. Its own record lists doubts.", "r²SCAN+rVV10": 2.38, "PBEsol": 2.28, "rev-vdW-DF2": 2.2}, {"member": "Ti", "note": "Its flat form's atoms differ in height by 1.3 Å, so that form isn't a level layer. A reacted structure lies 4.5 eV lower in r²SCAN+rVV10. Its own record lists doubts.", "r²SCAN+rVV10": 1.02, "PBEsol": 1.01, "rev-vdW-DF2": 1.02}, {"member": "W", "note": "Its flat form's atoms differ in height by 1.9 Å, so that form isn't a level layer. A reacted structure lies 1.6 eV lower in r²SCAN+rVV10. Its own record lists doubts.", "r²SCAN+rVV10": 2.87, "PBEsol": 2.7, "rev-vdW-DF2": 2.61}, {"member": "Zn", "note": "Its flat form's atoms differ in height by 1.9 Å, so that form isn't a level layer. Its own record lists doubts.", "r²SCAN+rVV10": 0.72, "PBEsol": 0.68, "rev-vdW-DF2": 0.5}], "agreement": {"margin": 0.04, "all methods": {"on_each_member's_sign": {"agree": 18, "disagree": 0}, "on_each_pair's_order": {"agree": 137, "disagree": 1, "too_close_to_tell": 15}}, "PBEsol against r²SCAN+rVV10": {"on_each_member's_sign": {"agree": 18, "disagree": 0}, "on_each_pair's_order": {"agree": 139, "disagree": 1, "too_close_to_tell": 13}, "mean_difference": -0.0689, "mean_absolute_difference_as_percent_of_the_mean_size": 4.3, "mean_absolute_difference_in_changes_between_members_as_percent_of_their_mean_size": 8.3}, "rev-vdW-DF2 against r²SCAN+rVV10": {"on_each_member's_sign": {"agree": 18, "disagree": 0}, "on_each_pair's_order": {"agree": 141, "disagree": 0, "too_close_to_tell": 12}, "mean_difference": -0.122, "mean_absolute_difference_as_percent_of_the_mean_size": 7.5, "mean_absolute_difference_in_changes_between_members_as_percent_of_their_mean_size": 10.4}}}]}